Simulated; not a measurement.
{"formula": "La5Zr3N8", "space_group": "R-3m", "property": "orbital make-up of the electronic states", "method": {"name": "r²SCAN, with Löwdin's projections of the states", "program": "our DFT code", "known_error": "In our tests on 61 crystals, our DFT code and VASP agreed within 0.05 eV on a centre and 1 point on a share nine times in ten, but another choice of orbitals often changes a share by 10 to 60% of itself, and typically moves a centre by 0.1 eV, or by 0.3 for an early metal's d and 0.7 for a metal's p."}, "notes": ["Our DFT code projects the states on free atoms' orbitals, made orthogonal by Löwdin's method, and our own script averages over energy, so counts and shares are approximate.", "A shell's centre is the mean energy of the middle 80% of its filled states, over all its element's atoms, and its marks are the means around their 10% and 90% points. Its count includes its share of the bonds, so a formally empty shell has one too.", "What a shell has below the lowest energy that is counted, as in the 2s bands of N, O and F, is left out, so its count can be short.", "Energies are from the Fermi level, and states are counted down to −12 eV. A shell may have gaps between its marks, so its centre is a mean and needn't be a level. Weight in a distant band can pull a mark far out, and the centre too.", "Densities of states are of both spins, and are converged to about 5%, except beside narrow peaks and in dips. Those at the Fermi level are averaged over about 0.1 eV, so beside a steep edge they take in its tail.", "The rest of the states lies in shells that aren't named, such as most elements' outer s, or in no orbital, as between the atoms. Most metals' empty p shells aren't projected on, so their neighbours' counts and shares take in part of that weight.", "The d shell of La is wide enough to take in part of the neighbours' states, so its weight in the filled states and at the Fermi level can be too high.", "The f shell of La is empty in the free atom, so its count is mixed in from other states, and its weight in the filled states and at the Fermi level depends much on the projection."], "structure": {"cell": {"a": 6.989, "c": 17.656}, "sites": [["La", "3a", 0, 0, 0], ["La", "3b", 0, 0, 0.5], ["La", "9d", 0.5, 0, 0.5], ["Zr", "9e", 0.5, 0, 0], ["N", "6c", 0, 0, 0.2621], ["N", "18h", 0.1547, 0.8453, 0.5953]], "relaxed_in": "r²SCAN", "starting_structure": "a guess, made by putting other elements into a known structure and scaling its cell"}, "values": {"filled_shells": {"La 5d": {"electrons_per_atom": 1.6, "centre_eV": -2.89, "lower_mark_eV": -4.5, "upper_mark_eV": -0.5}, "La 4f": {"electrons_per_atom": 0.2, "centre_eV": -2.41, "lower_mark_eV": -4.2, "upper_mark_eV": -0.4}, "Zr 4d": {"electrons_per_atom": 2.1, "centre_eV": -3.37, "lower_mark_eV": -4.5, "upper_mark_eV": -1.3}, "N 2p": {"electrons_per_atom": 4.0, "centre_eV": -3.18, "lower_mark_eV": -4.5, "upper_mark_eV": -2.0}}, "states_at_the_fermi_level_per_eV_per_atom": 0.26, "mean_states_per_eV_per_atom_in_ranges_from_the_fermi_level": {"−1.5 to 0 eV": 0.14, "−0.3 to 0 eV": 0.22, "0 to 0.3 eV": 0.24, "0 to 1.5 eV": 0.34}, "shares_at_the_fermi_level_percent": {"La 5d": 51, "Zr 4d": 21, "N 2p": 15, "La 4f": 9, "the rest": 3}, "states_at_the_fermi_level_per_eV_per_atom_of_its_element": {"La 5d": 0.42, "La 4f": 0.077, "Zr 4d": 0.29, "N 2p": 0.078}}, "ground_state": {"method": "r²SCAN", "program": "our DFT code", "energy_above_hull_meV_per_atom": 55, "magnetic_order": "none"}, "notes_on_the_results": {"notes": ["Within 1.5 eV of the Fermi level the density of states, per eV and atom and averaged over about 0.1 eV, is highest (0.50) at the upper end of that range. Within 1.5 eV of the Fermi level it is lowest (0.054) at −1.25 eV."]}, "run_times": {"this_property": ["Our DFT code, r²SCAN single point with density of states (16 atoms, 6×6×6 k-mesh, 12×12×12 k-mesh for the density of states): 34 s on 16 vCPUs (AMD EPYC)."]}}